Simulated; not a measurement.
{"material": "C2/m Gd₃BiO₃(20-1) on R3m InSe(0001)", "family": "junctions of semiconductors and insulators", "design": {"substrate": "InSe R3m", "film": "Gd3BiO3", "fit": 1}, "method": "One abrupt interface between two stoichiometric slabs in vacuum, at 0 K, with the film strained to the substrate. Indices are on the axes of each space group's standard setting. Each crystal was relaxed beforehand in r²SCAN+rVV10 in VASP. The learned potential PET-MAD ranked its faces and endings, and with D3 chose the arrangement, and but for magnetic metals and some other magnets set the film's thinning and inner displacements and each slab's far face, which DFT holds as they are. r²SCAN+rVV10 in our DFT code (PAW, 480 eV, dipole correction) relaxed up to 6 Å on each side of the interface, and the same atoms of each slab alone, for up to three pairs of endings. The values are those of the pair with the highest work of separation less the cost of its two cuts, which is the potential's less what the bare slabs gain in DFT. Band edges are those of the unstrained bulk crystals in HSE06, plus any spin–orbit shift from r²SCAN in VASP, lined up by the atoms' potentials in each slab's middle, and followed to the interface along any field there.", "check_against_measurements": {"summary": "The valence offsets were compared with published measurements on 103 pairs, whatever face was measured, and the conduction offsets on 40, many of them derived from measured gaps. They were 0.91 and 0.93 eV off (root mean square). Half of the valence offsets were within 0.38 eV, but 19 missed by over 1 eV, and the worst by 3.9 eV. Sorted afterwards, those with a face that is said to be made neutral by a partly filled plane, or with a warning of a field, did no better than predicting no change, and those with a gap of over 6 eV were about 1.2 eV off. The work and the dipole are unchecked. About a fifth of the library was added after this comparison: most of its magnets, ordered alloys and semimetals, every crystal of over 24 atoms, and those with Pr, Nd or a noble gas.", "properties": {"valence offset": {"bar": "missed, with a mean error in a change of 0.92 eV, against a bar of 0.35 and 1.76 for predicting no change", "least_change_taken_as_resolved": "0.95 eV"}, "conduction offset": {"bar": "missed, with a mean error in a change of 0.70 eV, against a bar of 0.35 and 1.42 for predicting no change", "least_change_taken_as_resolved": "0.95 eV"}}}, "known_limit": "Where our DFT code holds a lanthanide's 4f shell in the core, it uses pslibrary's PAW files with an added f projector. That projector was set by agreement with VASP, so a repeat in VASP isn't wholly independent. Our DFT code often warns that a k-mesh, which is shifted off Γ, lacks the crystal's symmetry. For 107 bulk crystals with that warning, the HSE06 gaps were within 0.1 eV of VASP's. Its effect on the slabs is untested.", "warnings": ["Spin–orbit coupling may close or invert Gd₃BiO₃'s gap, which these edges don't allow for, so they may be out by a few tenths of an eV.", "The 4f electrons of Gd are held in the core, as for a trivalent atom, by pslibrary's PAW files with an added f projector that was set by agreement with VASP.", "Nothing tests how far the two crystals would react in time, or whether this interface could be grown. Other faces, endings or oxygen contents can give very different values."], "caution": "Some of these results are doubtful; see the notes after them.", "substrate": {"formula": "InSe", "space_group": "R3m", "lattice_lengths_A": [4.022, 4.022, 25.297], "face": "(0001)", "cells_in_the_ending": 1, "outer_planes_before_relaxing": "Se, In at 1.3 Å", "on_the_relaxed_bare_face": "each element's outermost atom lies at a depth of 0.0 Å for Se and 1.3 Å for In", "hse06_gap_eV": 1.12, "r2scan_rvv10_gap_without_spin_orbit_coupling_eV": 0.8, "spin_orbit_coupling_included": true, "bare_ionisation_energy_eV": 5.68, "bare_electron_affinity_eV": 4.55}, "film": {"formula": "Gd3BiO3", "space_group": "C2/m", "lattice_lengths_A": [13.196, 3.935, 11.794], "face": "(20-1)", "cells_in_the_ending": 1, "outer_planes_before_relaxing": "Bi, Gd at 0.6 Å, O at 0.9 Å, Gd at 1.6 Å", "on_the_relaxed_bare_face": "each element's outermost atom lies at a depth of 0.0 Å for Bi, 1.0 Å for Gd and 1.9 Å for O", "note": "The lattice lengths are the unstrained crystal's, and the bare levels the strained film's.", "hse06_gap_eV": 0.62, "r2scan_rvv10_gap_without_spin_orbit_coupling_eV": 0.48, "spin_orbit_coupling_included": true, "bare_ionisation_energy_eV": 3.86, "bare_electron_affinity_eV": 3.24}, "fit": "1 cell of Gd₃BiO₃(20-1) on 3 of InSe(0001), with [010] along [1-210], in 42.0 Å² and 92 atoms; the film is strained by +2.2% and +0.5% in the plane and −1.2% along its normal", "values": {"valence_offset_eV": 1.12, "conduction_offset_eV": 0.62, "work_of_separation_J_per_m2": 0.93, "shortest_distance_across_A": 2.68, "interface_dipole_eV": -0.69, "alignment": "staggered (type II), with the lower conduction edge in InSe and the higher valence edge in Gd₃BiO₃"}, "standard_errors": {"valence_offset_eV": 0.2, "conduction_offset_eV": 0.2, "interface_dipole_eV": 0.2}, "definitions": {"valence_offset_eV": "The film's valence edge less the substrate's.", "conduction_offset_eV": "The film's conduction edge less the substrate's.", "work_of_separation_J_per_m2": "The energy to part the interface into two relaxed slabs, with the film still strained.", "shortest_distance_across_A": "The shortest distance between an atom of the substrate and one of the film.", "interface_dipole_eV": "How far joining raises the film's levels against the substrate's, from where a common vacuum level puts them.", "standard_errors": "Rough allowances for tied endings, a field in a slab, charge in r²SCAN's bands or a semimetal's gap on the k-mesh. They aren't statistical, and leave out the method's own error."}, "search": ["the learned potential PET-MAD, with D3's dispersion, relaxed 32 placings, and has a work of separation of 0.94 J/m² for this one", "InSe ends, before relaxing and in one cell of its face, in Se, In at 1.3 Å", "Gd₃BiO₃ ends, before relaxing and in one cell of its face, in Bi, Gd at 0.6 Å, O at 0.9 Å, Gd at 1.6 Å", "the potential has no spin, and was given Y in place of Gd"], "other_endings": [], "bonding": "shortest distance across 2.68 Å (Bi–Se, the film's atom first); contacts within 1.17 times their covalent radii and 0.7 Å of both atoms' shortest: Bi–Se 2.4 per nm² at 2.68 Å, Gd–Se 11.9 per nm² at 3.06–3.16 Å", "structure": {"cell_A": [[4.022, 0.0, 0.0], [-2.011, 10.449, 0.0], [0.0, 0.0, 64.0]], "symbols": "Se In In Se Se In In Se Se In In Se Se In In Se Se In In Se Se In In Se Se In In Se Se In In Se Se In In Se Bi Gd O Gd Gd O O O O Gd Gd O Gd Bi Bi Gd O Gd Gd O O O O Gd Gd O Gd Bi Bi Gd O Gd Gd O O O O Gd Gd O Gd Bi Bi Gd O Gd Gd O O O O Gd Gd O Gd Bi", "substrate_atoms": 36, "positions_from_the_learned_potential_A": [[2.02, 3.49, 7.23], [0.0, 2.33, 8.51], [-0.0, 2.32, 11.3], [4.02, 0.0, 12.57], [-0.0, 2.32, 15.68], [2.01, 1.16, 16.95], [2.01, 1.16, 19.73], [0.0, 2.32, 21.0], [2.01, 1.16, 24.11], [4.0, 0.03, 25.49], [1.89, 2.73, 28.09], [3.32, 0.4, 31.19], [0.0, 6.97, 7.23], [2.02, 5.81, 8.51], [2.01, 5.81, 11.3], [2.01, 3.48, 12.57], [2.01, 5.81, 15.68], [0.0, 4.64, 16.95], [0.0, 4.64, 19.73], [2.01, 5.81, 21.0], [-0.0, 4.64, 24.11], [2.01, 3.48, 25.4], [0.32, 6.96, 28.05], [-0.11, 4.48, 29.03], [0.0, 0.01, 7.23], [0.0, 9.29, 8.51], [0.0, 9.29, 11.3], [0.0, 6.97, 12.57], [-0.0, 9.29, 15.68], [2.01, 8.13, 16.95], [2.01, 8.13, 19.73], [0.0, 9.29, 21.0], [2.01, 8.13, 24.11], [0.01, 6.96, 25.28], [-0.02, 0.49, 28.46], [2.37, 8.17, 29.32], [3.34, 2.33, 56.77], [1.33, 9.5, 55.63], [-0.68, 9.69, 54.74], [1.33, 5.21, 54.9], [1.33, 1.6, 54.22], [1.33, 7.61, 54.48], [-0.68, 5.55, 54.03], [1.33, 3.64, 53.44], [3.35, 1.47, 53.15], [-0.68, 7.72, 53.31], [-0.68, 3.84, 52.38], [-0.68, 9.42, 51.7], [3.34, 0.1, 51.46], [1.33, 6.19, 50.84], [1.33, 2.34, 50.14], [-0.68, 8.42, 49.52], [1.33, 9.56, 49.27], [-0.68, 4.72, 48.53], [3.35, 0.98, 47.92], [-0.68, 7.2, 47.65], [1.33, 4.92, 47.45], [3.34, 3.0, 47.05], [1.33, 0.72, 46.83], [1.33, 6.93, 46.56], [1.33, 3.2, 45.96], [1.33, 8.81, 45.22], [-0.68, 9.95, 44.97], [-0.68, 5.58, 44.35], [3.35, 1.73, 43.65], [1.34, 7.82, 43.03], [-0.68, 8.95, 42.78], [1.33, 4.11, 42.04], [1.33, 0.38, 41.43], [1.34, 6.59, 41.16], [-0.68, 4.32, 40.96], [1.33, 2.39, 40.56], [3.34, 0.11, 40.34], [-0.68, 6.32, 40.07], [3.34, 2.6, 39.47], [-0.68, 8.21, 38.73], [1.33, 9.34, 38.48], [1.33, 4.97, 37.86], [1.33, 1.13, 37.16], [-0.68, 7.2, 36.63], [1.33, 8.28, 36.33], [-0.67, 3.52, 35.48], [1.33, 10.02, 34.74], [-0.67, 5.94, 34.8], [1.36, 3.76, 34.43], [3.35, 1.77, 34.11], [-0.68, 10.13, 33.79], [1.33, 5.96, 33.79], [1.33, 1.95, 33.05], [1.33, 8.12, 33.14], [-0.71, 8.74, 32.11], [-0.63, 4.61, 31.65]], "relaxed_positions_A": [[2.02, 3.49, 7.23], [0.0, 2.33, 8.51], [0.0, 2.32, 11.3], [4.02, 0.0, 12.57], [0.0, 2.32, 15.68], [2.01, 1.16, 16.95], [2.01, 1.16, 19.73], [0.0, 2.32, 21.0], [2.01, 1.16, 24.11], [4.01, 0.02, 25.47], [1.92, 2.72, 28.09], [3.35, 0.47, 31.14], [0.0, 6.97, 7.23], [2.02, 5.81, 8.51], [2.01, 5.81, 11.3], [2.01, 3.48, 12.57], [2.01, 5.81, 15.68], [0.0, 4.64, 16.95], [0.0, 4.64, 19.73], [2.01, 5.81, 21.0], [0.0, 4.64, 24.11], [2.0, 3.49, 25.4], [0.21, 6.94, 28.04], [-0.07, 4.47, 29.05], [0.0, 0.01, 7.23], [0.0, 9.29, 8.51], [0.0, 9.29, 11.3], [0.0, 6.97, 12.57], [0.0, 9.29, 15.68], [2.01, 8.13, 16.95], [2.01, 8.13, 19.73], [0.0, 9.29, 21.0], [2.01, 8.13, 24.11], [0.01, 6.96, 25.28], [-0.04, 0.49, 28.44], [2.26, 8.15, 29.29], [3.36, 2.35, 56.81], [1.35, 9.52, 55.67], [-0.66, 9.71, 54.78], [1.35, 5.23, 54.94], [1.36, 1.62, 54.26], [1.36, 7.63, 54.52], [-0.66, 5.58, 54.07], [1.35, 3.67, 53.48], [3.37, 1.49, 53.19], [-0.65, 7.74, 53.35], [-0.66, 3.86, 52.43], [-0.66, 9.45, 51.74], [3.37, 0.13, 51.5], [1.36, 6.21, 50.88], [1.36, 2.36, 50.18], [-0.65, 8.45, 49.56], [1.35, 9.58, 49.31], [-0.66, 4.74, 48.57], [3.37, 1.01, 47.96], [-0.65, 7.22, 47.69], [1.36, 4.95, 47.49], [3.37, 3.02, 47.09], [1.35, 0.74, 46.87], [1.36, 6.95, 46.61], [1.35, 3.23, 46.0], [1.35, 8.84, 45.26], [-0.66, 9.97, 45.01], [-0.66, 5.6, 44.39], [3.37, 1.76, 43.69], [1.36, 7.84, 43.07], [-0.66, 8.97, 42.82], [1.36, 4.13, 42.08], [1.36, 0.4, 41.47], [1.36, 6.61, 41.2], [-0.66, 4.34, 41.0], [1.35, 2.41, 40.6], [3.37, 0.13, 40.38], [-0.65, 6.34, 40.12], [3.37, 2.62, 39.51], [-0.66, 8.23, 38.77], [1.35, 9.36, 38.52], [1.36, 5.0, 37.9], [1.36, 1.15, 37.2], [-0.66, 7.23, 36.66], [1.35, 8.27, 36.31], [-0.65, 3.51, 35.55], [1.35, 10.05, 34.78], [-0.65, 5.93, 34.82], [1.37, 3.78, 34.44], [3.37, 1.8, 34.1], [-0.66, 10.18, 33.77], [1.35, 5.99, 33.83], [1.35, 1.99, 33.03], [1.35, 8.18, 33.12], [-0.68, 8.78, 32.08], [-0.61, 4.64, 31.67]], "largest_force_eV_per_A": 0.024}, "notes_on_the_results": {"warnings": ["Alone, the slab of Gd₃BiO₃ has states deep in its gap, as a face that isn't fully reconstructed does. Its bare levels, the dipole and the work may therefore be far from a real surface's, and so may the line-up where the crystals hardly bond.", "In r²SCAN's narrower gaps the two crystals' bands overlap, so charge that passes between them may make the offsets too small.", "The joined cell has rearranged, moving an atom of Se in InSe by 2.3 Å, and another search could end elsewhere.", "The crystals have begun to react or mix, and the values include that. These atoms have lost at least half of their shortest bonds to their own crystal, and are bonded to the other: 1 Se of InSe (from In to Gd)."]}, "run_times": ["structure search with the learned potential PET-MAD and D3 (92 atoms): 188 s on 16 vCPUs (AMD EPYC).", "r²SCAN+rVV10 potentials and edges of a bulk crystal in our DFT code (4 atoms): 8 s on 16 vCPUs (Intel Xeon).", "HSE06 band edges of a bulk crystal in our DFT code (4 atoms): 13 s on 16 vCPUs (AMD EPYC).", "r²SCAN+rVV10 potentials and edges of a bulk crystal in our DFT code (14 atoms): 13 s on 16 vCPUs (Intel Xeon).", "HSE06 band edges of a bulk crystal in our DFT code (14 atoms): 165 s on 16 vCPUs (Intel Xeon).", "r²SCAN+rVV10 relaxation of a slab in our DFT code, 2 runs (56 to 92 atoms): 599 to 2,521 s each on 16 vCPUs (Intel Xeon).", "r²SCAN+rVV10 single point of a slab in our DFT code, 2 runs (56 to 92 atoms): 220 to 571 s each on 16 vCPUs (Intel Xeon).", "r²SCAN+rVV10 relaxation of a slab in our DFT code (36 atoms): 68 s on 16 vCPUs (Intel Xeon).", "r²SCAN+rVV10 single point of a slab in our DFT code (36 atoms): 60 s on 16 vCPUs (Intel Xeon)."]}